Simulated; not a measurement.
{"material": "amorphous Sb₉Ge₈Ga₅Se₇₈", "family": "chalcogenide glasses", "design": {"Ge": 8, "As": 0, "Sb": 9, "Si": 0, "Ga": 5, "chalcogens": {"Se": 100}}, "nominal_atomic_percent": {"Sb": 9, "Ge": 8, "Ga": 5, "Se": 78.0}, "method": "One small cell of this glass, which a learned potential quenched from the melt. r²SCAN-D3 in the DFT code relaxed the atoms without spin, in a cell whose volume the potential had set, and HSE06 was run on the result. A gap lies between a cell's highest filled and lowest empty levels at Γ. The gap without tail states leaves about four orbitals per hundred atoms out of each band. The formation energy is from the elements' crystals, with no correction. The quench is many orders of magnitude faster than any real melt's, and the glass has no hydrogen or pores, so a deposited film may be denser or lighter. This composition may crystallise or unmix when it is really melted. In tests r²SCAN-D3 lowered the potential's resting cells by 20 to 75 meV/atom, so the potential's structures are approximate.", "check_against_measurements": "None of these values has been checked against measurements.", "atoms_in_the_cell": {"Ga": 4, "Ge": 7, "Sb": 6, "Se": 62}, "shows_crystalline_order": false, "formation_energy_ev_per_atom": -0.123, "relaxation": {"converged": true, "steps": 38, "energy_change_ev": -3.924, "largest_force_left_ev_per_angstrom": 0.053}, "structure_from_the_learned_potential": {"cubic_cell_side_angstrom": 13.418, "positions_angstrom": {"Ga": [[10.999, 4.274, 2.444], [8.566, 1.83, 3.415], [2.293, 0.73, 10.665], [8.992, 10.342, 2.433]], "Ge": [[2.024, 0.134, 3.457], [5.104, 1.538, 4.772], [7.826, 2.849, 6.792], [4.765, 2.603, 12.207], [12.012, 0.9, 3.125], [2.46, 11.152, 10.679], [2.491, 8.316, 11.755]], "Sb": [[7.571, 9.52, 12.833], [1.77, 10.639, 1.325], [3.414, 6.728, 8.454], [6.978, 12.872, 7.043], [3.31, 5.087, 0.449], [0.46, 7.148, 2.054]], "Se": [[10.584, 2.441, 10.011], [3.316, 12.627, 12.295], [11.943, 10.167, 8.067], [9.288, 11.427, 4.556], [4.275, 8.974, 5.199], [0.996, 12.933, 5.524], [12.86, 2.73, 7.236], [12.16, 12.657, 4.868], [2.878, 10.041, 6.799], [11.221, 8.983, 6.151], [1.942, 12.536, 8.878], [1.841, 5.763, 3.836], [5.659, 4.729, 12.808], [2.323, 4.649, 7.28], [11.719, 1.082, 8.456], [7.153, 10.72, 5.259], [8.641, 4.163, 2.963], [8.224, 8.124, 3.047], [3.581, 11.911, 2.74], [9.351, 1.431, 5.677], [11.01, 10.287, 1.09], [4.092, 9.421, 10.357], [6.312, 0.813, 12.49], [11.874, 6.804, 6.721], [4.919, 6.975, 6.113], [3.344, 8.585, 0.572], [10.094, 5.593, 5.723], [10.549, 6.339, 10.263], [5.616, 5.231, 9.196], [8.246, 2.148, 12.563], [3.998, 5.556, 2.94], [1.388, 8.396, 7.525], [8.437, 9.994, 8.999], [0.234, 1.501, 11.655], [0.638, 9.796, 11.438], [6.477, 11.299, 9.094], [11.529, 6.62, 2.944], [10.08, 10.16, 12.377], [6.965, 7.081, 9.604], [4.49, 13.322, 6.385], [7.174, 11.291, 1.213], [12.539, 12.946, 11.798], [0.666, 4.03, 8.792], [0.626, 9.41, 3.319], [0.417, 0.346, 1.687], [6.435, 0.696, 3.025], [5.924, 3.632, 5.589], [12.926, 4.988, 12.768], [8.093, 7.356, 0.854], [9.899, 0.777, 11.519], [3.066, 2.494, 0.444], [3.816, 2.486, 10.062], [11.138, 3.64, 0.092], [12.47, 3.048, 3.916], [11.879, 7.001, 12.094], [7.106, 1.646, 8.658], [10.057, 0.639, 1.895], [2.987, 2.255, 3.935], [8.414, 6.157, 11.26], [2.086, 6.169, 10.919], [9.011, 4.753, 7.634], [10.106, 11.599, 8.52]]}}, "structure_relaxed_by_dft": {"cubic_cell_side_angstrom": 13.418, "positions_angstrom": {"Ga": [[10.635, 4.105, 2.185], [8.288, 1.768, 3.54], [2.127, 0.672, 10.943], [9.384, 11.316, 2.287]], "Ge": [[1.838, 13.388, 3.804], [4.922, 1.45, 4.946], [7.665, 2.952, 6.832], [4.869, 2.417, 12.293], [11.872, 0.768, 3.2], [2.498, 11.099, 10.979], [2.523, 8.233, 11.994]], "Sb": [[7.706, 9.815, 12.583], [1.58, 10.692, 1.538], [3.433, 6.714, 8.836], [6.896, 13.035, 7.281], [3.563, 4.759, 0.665], [0.472, 7.26, 1.78]], "Se": [[10.854, 2.448, 9.731], [3.161, 12.611, 12.645], [12.005, 10.226, 8.42], [8.875, 10.679, 4.612], [4.007, 8.257, 5.253], [0.546, 12.991, 5.816], [12.519, 3.55, 7.155], [11.815, 12.613, 4.965], [3.036, 9.761, 6.831], [12.326, 9.512, 6.186], [1.889, 12.422, 9.187], [1.55, 5.288, 3.183], [5.834, 4.521, 12.75], [2.569, 4.606, 7.616], [12.388, 1.448, 8.149], [6.898, 9.612, 3.869], [8.294, 3.833, 2.415], [8.3, 8.011, 2.566], [3.36, 11.701, 3.185], [9.286, 1.678, 5.737], [11.162, 10.19, 1.134], [4.21, 9.402, 10.819], [6.531, 0.656, 12.512], [12.217, 7.132, 6.156], [6.268, 8.187, 5.785], [2.999, 8.282, 0.938], [10.414, 6.438, 4.896], [10.71, 6.336, 10.125], [6.453, 5.87, 8.144], [8.514, 1.86, 12.53], [3.883, 5.525, 3.176], [1.584, 8.291, 7.92], [8.409, 10.093, 8.797], [0.104, 1.618, 11.918], [0.671, 9.656, 11.592], [6.739, 11.592, 9.466], [11.167, 6.479, 2.585], [10.248, 10.266, 12.37], [7.162, 7.1, 10.073], [4.378, 13.387, 6.711], [7.265, 11.332, 1.146], [12.042, 13.308, 12.181], [0.43, 4.754, 8.653], [0.568, 9.21, 3.461], [0.392, 0.121, 1.912], [6.297, 0.454, 3.327], [5.766, 3.594, 5.551], [12.87, 4.913, 12.632], [7.326, 7.558, 0.564], [9.972, 0.627, 10.873], [3.526, 2.182, 0.833], [3.571, 2.475, 10.342], [10.956, 3.724, 13.255], [12.21, 3.018, 3.666], [11.874, 6.974, 12.046], [7.085, 1.743, 8.766], [9.841, 0.344, 2.066], [2.75, 2.102, 4.241], [8.65, 5.638, 11.09], [2.375, 6.038, 11.157], [8.552, 5.118, 7.339], [10.193, 11.646, 8.307]]}}, "run_times": ["a learned potential's quench at 0.5 K/ps in LAMMPS, 4 melts to a run, 4 runs (400 atoms): 7,721 to 8,013 s each on 4 vCPUs (AMD EPYC).", "a learned potential's quench of 6 small cells in LAMMPS (81 atoms): 299 s on 4 vCPUs (AMD EPYC).", "r²SCAN-D3 relaxation, 6 runs (79 to 81 atoms): 181 to 909 s each on 16 vCPUs (AMD EPYC, Intel Xeon).", "r²SCAN-D3 single point, 6 runs (79 to 81 atoms): 10 to 20 s each on 16 vCPUs (AMD EPYC).", "HSE06 single point, 6 runs (79 to 81 atoms): 27 to 85 s each on 16 vCPUs (AMD EPYC, Intel Xeon)."]}